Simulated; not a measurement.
{"material": "Fm-3m CaS(100) on F-43m AlP(110)", "family": "junctions of semiconductors and insulators", "design": {"substrate": "AlP", "film": "CaS", "fit": 1}, "method": "One abrupt interface between two stoichiometric slabs in vacuum, at 0 K, with the film strained to the substrate. Indices are on the axes of each space group's standard setting. Each crystal was relaxed beforehand in r²SCAN+rVV10 in VASP. The learned potential PET-MAD ranked its faces and endings, and with D3 chose the arrangement, and but for magnetic metals and some other magnets set the film's thinning and inner displacements and each slab's far face, which DFT holds as they are. r²SCAN+rVV10 in our DFT code (PAW, 480 eV, dipole correction) relaxed up to 6 Å on each side of the interface, and the same atoms of each slab alone, for up to three pairs of endings. The values are those of the pair with the highest work of separation less the cost of its two cuts, which is the potential's less what the bare slabs gain in DFT. Band edges are those of the unstrained bulk crystals in HSE06, plus any spin–orbit shift from r²SCAN in VASP, lined up by the atoms' potentials in each slab's middle, and followed to the interface along any field there.", "check_against_measurements": {"summary": "The valence offsets were compared with published measurements on 103 pairs, whatever face was measured, and the conduction offsets on 40, many of them derived from measured gaps. They were 0.91 and 0.93 eV off (root mean square). Half of the valence offsets were within 0.38 eV, but 19 missed by over 1 eV, and the worst by 3.9 eV. Sorted afterwards, those with a face that is said to be made neutral by a partly filled plane, or with a warning of a field, did no better than predicting no change, and those with a gap of over 6 eV were about 1.2 eV off. The work and the dipole are unchecked. About a fifth of the library was added after this comparison: most of its magnets, ordered alloys and semimetals, every crystal of over 24 atoms, and those with Pr, Nd or a noble gas.", "properties": {"valence offset": {"bar": "missed, with a mean error in a change of 0.92 eV, against a bar of 0.35 and 1.76 for predicting no change", "least_change_taken_as_resolved": "0.95 eV"}, "conduction offset": {"bar": "missed, with a mean error in a change of 0.70 eV, against a bar of 0.35 and 1.42 for predicting no change", "least_change_taken_as_resolved": "0.95 eV"}}}, "known_limit": "Our DFT code often warns that a k-mesh, which is shifted off Γ, lacks the crystal's symmetry. For 107 bulk crystals with that warning, the HSE06 gaps were within 0.1 eV of VASP's. Its effect on the slabs is untested.", "warnings": ["Nothing tests how far the two crystals would react in time, or whether this interface could be grown. Other faces, endings or oxygen contents can give very different values."], "substrate": {"formula": "AlP", "space_group": "F-43m", "lattice_lengths_A": [5.464, 5.464, 5.464], "face": "(110)", "cells_in_the_ending": 1, "outer_planes_before_relaxing": "AlP, AlP at 1.9 Å", "on_the_relaxed_bare_face": "each element's outermost atom lies at a depth of 0.0 Å for P and 0.6 Å for Al", "hse06_gap_eV": 2.27, "r2scan_rvv10_gap_without_spin_orbit_coupling_eV": 1.86, "spin_orbit_coupling_included": false, "bare_ionisation_energy_eV": 6.29, "bare_electron_affinity_eV": 4.02}, "film": {"formula": "CaS", "space_group": "Fm-3m", "lattice_lengths_A": [5.684, 5.684, 5.684], "face": "(100)", "cells_in_the_ending": 1, "outer_planes_before_relaxing": "CaS, CaS at 2.8 Å", "on_the_relaxed_bare_face": "each element's outermost atom lies at a depth of 0.0 Å for S and 0.1 Å for Ca", "note": "The lattice lengths are the unstrained crystal's, and the bare levels the strained film's.", "hse06_gap_eV": 3.4, "r2scan_rvv10_gap_without_spin_orbit_coupling_eV": 2.75, "spin_orbit_coupling_included": false, "bare_ionisation_energy_eV": 5.41, "bare_electron_affinity_eV": 2.01}, "fit": "4 cells of CaS(100) on 3 of AlP(110), with [001] along [001], in 63.3 Å² and 116 atoms; the film is strained by +1.9% and −3.9% in the plane and +0.6% along its normal", "values": {"valence_offset_eV": -0.41, "conduction_offset_eV": 0.72, "work_of_separation_J_per_m2": 0.41, "shortest_distance_across_A": 2.39, "interface_dipole_eV": -1.3, "alignment": "straddling (type I), with the lower conduction edge in AlP and the higher valence edge in AlP"}, "standard_errors": {}, "definitions": {"valence_offset_eV": "The film's valence edge less the substrate's.", "conduction_offset_eV": "The film's conduction edge less the substrate's.", "work_of_separation_J_per_m2": "The energy to part the interface into two relaxed slabs, with the film still strained.", "shortest_distance_across_A": "The shortest distance between an atom of the substrate and one of the film.", "interface_dipole_eV": "How far joining raises the film's levels against the substrate's, from where a common vacuum level puts them."}, "search": ["the learned potential PET-MAD, with D3's dispersion, relaxed 32 placings, and has a work of separation of 0.40 J/m² for this one", "AlP ends, before relaxing and in one cell of its face, in AlP, AlP at 1.9 Å", "CaS ends, before relaxing and in one cell of its face, in CaS, CaS at 2.8 Å"], "other_endings": [], "bonding": "shortest distance across 2.39 Å (S–Al, the film's atom first); contacts within 1.17 times their covalent radii and 0.7 Å of both atoms' shortest: S–Al 1.6 per nm² at 2.39 Å, Ca–P 1.6 per nm² at 3.10 Å", "structure": {"cell_A": [[0.0, 5.464, 0.0], [-11.59, 0.0, 0.0], [0.0, 0.0, 51.2]], "symbols": "Al P Al P Al P Al P Al P Al P Al P Al P Al P Al P Al P Al P Al P Al P Al P Al P Al P Al P Al P Al P Al P Al P Al P Al P Al P Al P Al P Al P Al P Al P Ca S Ca S Ca S Ca S Ca S Ca S Ca S Ca S Ca S Ca S Ca S Ca S Ca S Ca S Ca S Ca S Ca S Ca S Ca S Ca S Ca S Ca S Ca S Ca S Ca S Ca S Ca S Ca S", "substrate_atoms": 60, "positions_from_the_learned_potential_A": [[-5.8, 2.33, 7.32], [-7.73, 1.22, 6.71], [-7.73, 0.0, 8.74], [-5.8, 4.1, 8.83], [-5.79, 2.72, 10.77], [-7.73, 1.34, 10.73], [-7.73, 0.0, 12.67], [-5.8, 4.1, 12.67], [-5.8, 2.73, 14.61], [-7.73, 1.37, 14.61], [-7.73, 0.0, 16.54], [-5.8, 4.1, 16.54], [-5.8, 2.73, 18.47], [-7.73, 1.37, 18.47], [-7.73, 0.02, 20.43], [-5.81, 4.09, 20.4], [-5.84, 2.77, 22.38], [-7.73, 1.37, 22.41], [-7.73, 5.38, 24.31], [-5.83, 4.0, 24.38], [-1.94, 2.33, 7.32], [-3.87, 1.22, 6.71], [-3.86, 0.0, 8.74], [-1.93, 4.1, 8.83], [-1.93, 2.72, 10.77], [-3.86, 1.34, 10.73], [-3.86, 0.0, 12.67], [-1.93, 4.1, 12.67], [-1.93, 2.73, 14.61], [-3.86, 1.37, 14.61], [-3.86, 0.0, 16.54], [-1.93, 4.1, 16.54], [-1.93, 2.73, 18.47], [-3.86, 1.37, 18.47], [-3.87, 5.44, 20.36], [-1.93, 4.08, 20.41], [-1.93, 2.67, 22.34], [-3.9, 1.37, 22.29], [-3.88, 5.02, 23.74], [-1.93, 3.91, 24.34], [-9.66, 2.33, 7.32], [-0.0, 1.22, 6.71], [-0.0, 0.0, 8.74], [-9.66, 4.1, 8.83], [-9.66, 2.72, 10.77], [-11.59, 1.34, 10.73], [0.0, 0.0, 12.67], [-9.66, 4.1, 12.67], [-9.66, 2.73, 14.61], [0.0, 1.37, 14.61], [0.0, 0.0, 16.54], [-9.66, 4.1, 16.54], [-9.66, 2.73, 18.47], [0.0, 1.37, 18.47], [-11.58, 5.44, 20.36], [-9.65, 4.09, 20.4], [-9.62, 2.77, 22.38], [-11.56, 1.37, 22.29], [-11.58, 5.02, 23.74], [-9.63, 4.0, 24.38], [-10.62, 0.38, 44.4], [-10.62, 3.11, 44.49], [-10.62, 3.11, 41.63], [-10.62, 0.38, 41.6], [-10.62, 0.38, 38.77], [-10.62, 3.11, 38.77], [-10.62, 3.11, 35.91], [-10.62, 0.38, 35.91], [-10.62, 0.38, 33.05], [-10.62, 3.11, 33.05], [-10.63, 3.1, 30.2], [-10.57, 0.37, 30.2], [-10.69, 0.35, 27.35], [-10.63, 3.08, 27.5], [-4.82, 0.38, 44.4], [-4.82, 3.11, 44.49], [-4.82, 3.11, 41.63], [-4.82, 0.38, 41.6], [-4.83, 0.38, 38.77], [-4.83, 3.11, 38.77], [-4.83, 3.11, 35.91], [-4.83, 0.38, 35.91], [-4.83, 0.38, 33.05], [-4.83, 3.11, 33.05], [-4.82, 3.1, 30.2], [-4.88, 0.37, 30.2], [-4.76, 0.35, 27.36], [-4.81, 3.08, 27.5], [-1.92, 3.11, 44.4], [-1.92, 0.38, 44.49], [-1.92, 0.38, 41.63], [-1.93, 3.11, 41.6], [-1.93, 3.11, 38.77], [-1.93, 0.38, 38.77], [-1.93, 0.38, 35.91], [-1.93, 3.11, 35.91], [-1.93, 3.11, 33.05], [-1.93, 0.38, 33.05], [-1.93, 0.39, 30.18], [-1.93, 3.12, 30.24], [-1.93, 3.13, 27.32], [-1.93, 0.41, 27.38], [-7.72, 3.11, 44.4], [-7.72, 0.38, 44.49], [-7.72, 0.38, 41.63], [-7.72, 3.11, 41.6], [-7.72, 3.11, 38.77], [-7.72, 0.38, 38.77], [-7.72, 0.38, 35.91], [-7.72, 3.11, 35.91], [-7.72, 3.11, 33.05], [-7.72, 0.38, 33.05], [-7.72, 0.39, 30.25], [-7.72, 3.13, 30.08], [-7.72, 3.18, 27.08], [-7.72, 0.49, 26.64]], "relaxed_positions_A": [[-5.8, 2.33, 7.32], [-7.73, 1.22, 6.71], [-7.73, 0.0, 8.74], [-5.8, 4.1, 8.83], [-5.79, 2.72, 10.77], [-7.73, 1.34, 10.73], [-7.73, 0.0, 12.67], [-5.8, 4.1, 12.67], [-5.8, 2.73, 14.61], [-7.73, 1.37, 14.61], [-7.73, 0.0, 16.54], [-5.8, 4.1, 16.54], [-5.8, 2.73, 18.47], [-7.73, 1.37, 18.47], [-7.73, 0.02, 20.44], [-5.81, 4.09, 20.4], [-5.83, 2.77, 22.39], [-7.73, 1.38, 22.42], [-7.73, 5.39, 24.32], [-5.82, 4.01, 24.38], [-1.94, 2.33, 7.32], [-3.87, 1.22, 6.71], [-3.86, 0.0, 8.74], [-1.93, 4.1, 8.83], [-1.93, 2.72, 10.77], [-3.86, 1.34, 10.73], [-3.86, 0.0, 12.67], [-1.93, 4.1, 12.67], [-1.93, 2.73, 14.61], [-3.86, 1.37, 14.61], [-3.86, 0.0, 16.54], [-1.93, 4.1, 16.54], [-1.93, 2.73, 18.47], [-3.86, 1.37, 18.47], [-3.87, 5.44, 20.37], [-1.93, 4.07, 20.41], [-1.93, 2.67, 22.35], [-3.9, 1.36, 22.3], [-3.87, 5.04, 23.78], [-1.93, 3.91, 24.34], [-9.66, 2.33, 7.32], [-0.0, 1.22, 6.71], [-0.0, 0.0, 8.74], [-9.66, 4.1, 8.83], [-9.66, 2.72, 10.77], [-11.59, 1.34, 10.73], [0.0, 0.0, 12.67], [-9.66, 4.1, 12.67], [-9.66, 2.73, 14.61], [0.0, 1.37, 14.61], [0.0, 0.0, 16.54], [-9.66, 4.1, 16.54], [-9.66, 2.73, 18.47], [0.0, 1.37, 18.47], [-11.58, 5.44, 20.37], [-9.65, 4.09, 20.41], [-9.62, 2.77, 22.39], [-11.56, 1.37, 22.3], [-11.59, 5.04, 23.78], [-9.64, 4.01, 24.38], [-10.62, 0.38, 44.41], [-10.62, 3.12, 44.5], [-10.61, 3.11, 41.65], [-10.62, 0.38, 41.61], [-10.62, 0.38, 38.78], [-10.62, 3.11, 38.78], [-10.62, 3.11, 35.92], [-10.62, 0.38, 35.92], [-10.62, 0.38, 33.06], [-10.62, 3.11, 33.06], [-10.63, 3.11, 30.22], [-10.57, 0.37, 30.21], [-10.69, 0.36, 27.39], [-10.63, 3.08, 27.5], [-4.82, 0.38, 44.41], [-4.82, 3.12, 44.5], [-4.82, 3.11, 41.65], [-4.82, 0.38, 41.61], [-4.83, 0.38, 38.78], [-4.83, 3.11, 38.78], [-4.83, 3.11, 35.92], [-4.83, 0.38, 35.92], [-4.83, 0.38, 33.06], [-4.83, 3.11, 33.06], [-4.82, 3.11, 30.22], [-4.88, 0.37, 30.21], [-4.76, 0.36, 27.39], [-4.81, 3.08, 27.5], [-1.92, 3.11, 44.41], [-1.92, 0.38, 44.5], [-1.92, 0.38, 41.65], [-1.93, 3.12, 41.61], [-1.93, 3.11, 38.78], [-1.93, 0.38, 38.78], [-1.93, 0.38, 35.92], [-1.93, 3.11, 35.92], [-1.93, 3.11, 33.06], [-1.93, 0.38, 33.06], [-1.93, 0.39, 30.2], [-1.93, 3.12, 30.24], [-1.93, 3.13, 27.34], [-1.93, 0.41, 27.37], [-7.72, 3.11, 44.41], [-7.72, 0.38, 44.5], [-7.72, 0.38, 41.65], [-7.72, 3.12, 41.61], [-7.72, 3.11, 38.78], [-7.72, 0.38, 38.78], [-7.72, 0.38, 35.92], [-7.72, 3.11, 35.92], [-7.72, 3.11, 33.06], [-7.72, 0.38, 33.06], [-7.72, 0.39, 30.28], [-7.72, 3.13, 30.09], [-7.72, 3.18, 27.13], [-7.72, 0.49, 26.64]], "largest_force_eV_per_A": 0.042}, "run_times": ["structure search with the learned potential PET-MAD and D3 (116 atoms): 197 s on 16 vCPUs (AMD EPYC).", "r²SCAN+rVV10 potentials and edges of a bulk crystal in our DFT code, 2 runs (2 atoms): 4 to 12 s each on 16 vCPUs (AMD EPYC).", "HSE06 band edges of a bulk crystal in our DFT code, 2 runs (2 atoms): 4 to 10 s each on 16 vCPUs (AMD EPYC, Intel Xeon).", "r²SCAN+rVV10 relaxation of a slab in our DFT code, 3 runs (56 to 116 atoms): 30 to 162 s each on 16 vCPUs (AMD EPYC, Intel Xeon).", "r²SCAN+rVV10 single point of a slab in our DFT code, 3 runs (56 to 116 atoms): 16 to 56 s each on 16 vCPUs (AMD EPYC)."]}